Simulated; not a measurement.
{"series": "Adsorption of compounds of Al on fluorinated monoclinic HfO₂(-111), with 18.3 F per nm²", "what_changes": "the ligands", "about": "These values are gathered from the members' own records, and the series may have further members that aren't given here. A pair of members is compared in the methods that have both. The methods disagree on it if two put it in opposite orders, each by more than any stated margin, and it's otherwise too close to tell if one is within that margin. Signs are counted likewise. A percentage is null where the mean size is within the margin. Agreement between methods doesn't show that they're right.", "quantities": [{"quantity": "adsorption energy, in eV", "methods_and_checks": ["Plane-wave PAW DFT, with one adsorbate in a periodic slab's cell. A learned potential proposed the poses, r²SCAN+rVV10 relaxed the best, and the other functionals took its lowest structure, which they relaxed again on metals and left as it was elsewhere, so another form may be lower in them. Each value is for the lowest structure found in which the adsorbate stays whole, counted from the clean slab and the free adsorbate, and is negative for binding. A member that reacted in every start, or in effect in its lowest structure, is missing. Reactions weren't searched for and no barrier was calculated, so a member with no remark on a lower product may be only metastable too. Members can also differ in their cell, as each one's coverage shows, and unlike surfaces in their slab's thickness and in how fully they're ended."], "members": [{"member": "AlCl3", "note": "0.8 per nm²; Cl bonded to the surface's Hf at 2.58 Å, with 2 Hf–O and 2 Hf–F bonds of the slab opened; counted from a metastable form of the clean slab; counted from the monomer, though its vapour can be largely dimers; its class is unchecked against measurements", "r²SCAN+rVV10": -1.54, "rev-vdW-DF2": -1.32, "RPBE-D3": -1.22, "HSE06-D3": -1.62, "ωB97M-V": -1.67}, {"member": "AlMeCl2", "note": "0.8 per nm²; Cl bonded to the surface's Hf at 2.56 Å, with 2 Hf–O and 2 Hf–F bonds of the slab opened; counted from a metastable form of the clean slab; counted from the monomer, though its vapour can be largely dimers; its class is unchecked against measurements", "r²SCAN+rVV10": -1.53, "rev-vdW-DF2": -1.33, "RPBE-D3": -1.23, "HSE06-D3": -1.61, "ωB97M-V": -1.67}, {"member": "AlHMe2", "note": "0.8 per nm²; H bonded to the surface's Hf at 1.95 Å, with 1 Hf–F bond of the slab opened; counted from a metastable form of the clean slab; counted from the monomer, though its vapour can be largely dimers; the search also met a lower product of a reaction, at -2.43 eV in r²SCAN+rVV10; its class is unchecked against measurements", "r²SCAN+rVV10": -1.78, "rev-vdW-DF2": -1.49, "RPBE-D3": -1.36, "HSE06-D3": -1.88, "ωB97M-V": -1.74}, {"member": "AlMe2Cl", "note": "0.8 per nm²; Cl bonded to the surface's Hf at 2.66 Å, with 1 Hf–F bond of the slab opened; counted from a metastable form of the clean slab; counted from the monomer, though its vapour can be largely dimers; its class is unchecked against measurements", "r²SCAN+rVV10": -1.47, "rev-vdW-DF2": -1.16, "RPBE-D3": -0.92, "HSE06-D3": -1.58, "ωB97M-V": -1.49}, {"member": "AlMe3", "note": "0.8 per nm²; C bonded to the surface's Hf at 2.31 Å, with 1 Al–C bond much stretched, with 3 Hf–F bonds of the slab opened; counted from a metastable form of the clean slab; counted from the monomer, though its vapour can be largely dimers; the search also met a lower product of a reaction, at -1.73 eV in r²SCAN+rVV10; its class is unchecked against measurements; its own record has a doubt", "r²SCAN+rVV10": -0.94, "rev-vdW-DF2": -0.63, "RPBE-D3": -0.4, "HSE06-D3": -1.03, "ωB97M-V": -0.98}, {"member": "AlMe2(OiPr)", "note": "0.8 per nm²; O bonded to the surface's Hf at 2.03 Å, with 2 Hf–O and 4 Hf–F bonds of the slab opened; counted from a metastable form of the clean slab; counted from the monomer, though its vapour can be largely dimers; its class is unchecked against measurements", "r²SCAN+rVV10": -2.2, "rev-vdW-DF2": -2.11, "RPBE-D3": -2.46, "HSE06-D3": -2.45, "ωB97M-V": -2.15}, {"member": "AlEt3", "note": "0.8 per nm²; C bonded to the surface's Hf at 2.32 Å, with 1 Al–C bond much stretched, with 3 Hf–F bonds of the slab opened; counted from a metastable form of the clean slab; counted from the monomer, though its vapour can be largely dimers; its class is unchecked against measurements; its own record has a doubt", "rev-vdW-DF2": -0.87, "RPBE-D3": -0.59, "HSE06-D3": -1.37, "ωB97M-V": -1.38}, {"member": "Al(NMe2)3", "note": "0.8 per nm²; N bonded to the surface's Hf at 2.25 Å, with 4 Hf–F bonds of the slab opened; counted from a metastable form of the clean slab; counted from the monomer, though its vapour can be largely dimers; its class is unchecked against measurements", "r²SCAN+rVV10": -1.96, "rev-vdW-DF2": -1.51, "RPBE-D3": -1.36, "HSE06-D3": -2.05, "ωB97M-V": -2.02}]}]}